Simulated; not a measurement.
{"formula": "Fr2RbTlBr6", "space_group": "Fm-3m", "property": "band gap", "method": {"name": "HSE06, without phonons or spin–orbit coupling, but for the values that name the coupling", "program": "dft", "known_error": "In our tests on 150 semiconductors to which it gave 1 to 4 eV, HSE06 missed the measured gap by 0.3 eV on average, and was up to about 1 eV too narrow in ionic ones."}, "notes": ["The change that spin–orbit coupling makes to the gap is from HSE06 made self-consistent with it.", "In our tests on 16 gaps under 4 eV, HSE06 with the coupling was 0.2 eV narrower than measured on average, and it can be 1 eV narrower in an ionic crystal.", "The remaining notes are on the crystal's structure and ground state.", "Nearly all the compounds of Fr from which the hull is built are copies of like elements' compounds, so a missing competing phase is likelier than usual."], "structure": {"cell": {"a": 11.79}, "sites": [["Fr", "8c", 0.25, 0.25, 0.25], ["Rb", "4a", 0, 0, 0], ["Tl", "4b", 0.5, 0.5, 0.5], ["Br", "24e", 0.2683, 0, 0]], "relaxed_in": "r²SCAN+rVV10", "starting_structure": "a guess, made by putting other elements into another crystal's structure, with its cell estimated from like compounds, by learned potentials and a fit to DFT's volumes"}, "values": {"band_gap_eV": 2.75, "gap_type": "direct", "valence_top_at": "Γ", "conduction_bottom_at": "Γ", "least_direct_gap_eV": 2.75, "band_gap_with_spin_orbit_eV": 2.63, "gap_type_with_spin_orbit": "indirect, but nearly direct", "least_direct_gap_with_spin_orbit_eV": 2.65}, "ground_state": {"method": "r²SCAN+rVV10", "program": "dft", "energy_above_hull_meV_per_atom": 40, "band_gap_eV": 2.06, "band_gap_with_spin_orbit_eV": 1.98, "magnetic_order": "none"}, "run_times": {"this_property": ["HSE06 single point with band energies (10 atoms, 3×3×3 k-mesh, bands at 3 k-points): 14 s on 16 vCPUs (Intel Xeon).", "HSE06 single point (10 atoms, 2×2×2 k-mesh): 8 s on 16 vCPUs (Intel Xeon).", "HSE06+SOC single point (10 atoms, 2×2×2 k-mesh): 74 s on 32 vCPUs (Intel Xeon).", "Together these used 45 vCPU-minutes."]}}